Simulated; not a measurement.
{"series": "Adsorption of water and the alcohols, ROH, on a free monolayer of WS₂", "what_changes": "the group R", "about": "These values are gathered from the members' own records, and the series may have further members that aren't given here. A pair of members is compared in the methods that have both. The methods disagree on it if two put it in opposite orders, each by more than any stated margin, and it's otherwise too close to tell if one is within that margin. Signs are counted likewise. A percentage is null where the mean size is within the margin. Agreement between methods doesn't show that they're right.", "quantities": [{"quantity": "adsorption energy, in eV", "methods_and_checks": ["Plane-wave PAW DFT, with one adsorbate in a periodic slab's cell. A learned potential proposed the poses, r²SCAN+rVV10 relaxed the best, and the other functionals took its lowest structure, which they relaxed again on metals and left as it was elsewhere, so another form may be lower in them. Each value is for the lowest structure found in which the adsorbate stays whole, counted from the clean slab and the free adsorbate, and is negative for binding. A member that reacted in every start, or in effect in its lowest structure, is missing. Reactions weren't searched for and no barrier was calculated, so a member with no remark on a lower product may be only metastable too. Members can also differ in their cell, as each one's coverage shows, and unlike surfaces in their slab's thickness and in how fully they're ended."], "members": [{"member": "H2O", "note": "0.7 per nm²; no bond to the surface; its class is unchecked against measurements", "r²SCAN+rVV10": -0.14, "rev-vdW-DF2": -0.13, "RPBE-D3": -0.15, "HSE06-D3": -0.17, "ωB97M-V": -0.14}, {"member": "MeOH", "note": "0.7 per nm²; no bond to the surface; its class is unchecked against measurements", "r²SCAN+rVV10": -0.23, "rev-vdW-DF2": -0.22, "RPBE-D3": -0.22, "HSE06-D3": -0.28, "ωB97M-V": -0.26}, {"member": "EtOH", "note": "0.7 per nm²; no bond to the surface; its class is unchecked against measurements", "r²SCAN+rVV10": -0.29, "rev-vdW-DF2": -0.27, "RPBE-D3": -0.3, "HSE06-D3": -0.37, "ωB97M-V": -0.33}, {"member": "iPrOH", "note": "0.7 per nm²; no bond to the surface; its class is unchecked against measurements", "r²SCAN+rVV10": -0.33, "rev-vdW-DF2": -0.31, "RPBE-D3": -0.36, "HSE06-D3": -0.43, "ωB97M-V": -0.38}], "agreement": {"margin": 0.05, "all methods": {"on_each_member's_sign": {"agree": 4, "disagree": 0}, "on_each_pair's_order": {"agree": 4, "disagree": 0, "too_close_to_tell": 2}}, "rev-vdW-DF2 against r²SCAN+rVV10": {"on_each_member's_sign": {"agree": 4, "disagree": 0}, "on_each_pair's_order": {"agree": 4, "disagree": 0, "too_close_to_tell": 2}, "mean_difference": 0.015, "mean_absolute_difference_as_percent_of_the_mean_size": 6.1, "mean_absolute_difference_in_changes_between_members_as_percent_of_their_mean_size": 6.3}, "RPBE-D3 against r²SCAN+rVV10": {"on_each_member's_sign": {"agree": 4, "disagree": 0}, "on_each_pair's_order": {"agree": 5, "disagree": 0, "too_close_to_tell": 1}, "mean_difference": -0.01, "mean_absolute_difference_as_percent_of_the_mean_size": 6.1, "mean_absolute_difference_in_changes_between_members_as_percent_of_their_mean_size": 19.0}, "HSE06-D3 against r²SCAN+rVV10": {"on_each_member's_sign": {"agree": 4, "disagree": 0}, "on_each_pair's_order": {"agree": 5, "disagree": 0, "too_close_to_tell": 1}, "mean_difference": -0.065, "mean_absolute_difference_as_percent_of_the_mean_size": 26.3, "mean_absolute_difference_in_changes_between_members_as_percent_of_their_mean_size": 38.1}, "ωB97M-V against r²SCAN+rVV10": {"on_each_member's_sign": {"agree": 4, "disagree": 0}, "on_each_pair's_order": {"agree": 5, "disagree": 0, "too_close_to_tell": 1}, "mean_difference": -0.03, "mean_absolute_difference_as_percent_of_the_mean_size": 12.1, "mean_absolute_difference_in_changes_between_members_as_percent_of_their_mean_size": 25.4}}}]}